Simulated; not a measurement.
{"material": "C2/c Pd₅B₂(201) on R-3c TeO₃(10-11)", "family": "metals on semiconductors and insulators", "design": {"substrate": "TeO3", "film": "Pd5B2", "fit": 1}, "method": "One abrupt interface between two stoichiometric slabs in vacuum, at 0 K, with the film strained to the substrate. Indices are on the axes of each space group's standard setting. Each crystal was relaxed beforehand in r²SCAN+rVV10 in VASP. The learned potential PET-MAD ranked its faces and endings, and with D3 chose the arrangement, and but for magnetic metals and some other magnets set the film's thinning and inner displacements and each slab's far face, which DFT holds as they are. r²SCAN+rVV10 in our DFT code (PAW, 480 eV, dipole correction) relaxed up to 6 Å on each side of the interface, and the same atoms of each slab alone, for up to three pairs of endings. The values are those of the pair with the highest work of separation less the cost of its two cuts, which is the potential's less what the bare slabs gain in DFT. Band edges are those of the unstrained bulk crystals in HSE06, plus any spin–orbit shift from r²SCAN in VASP, lined up by the atoms' potentials in each slab's middle, and followed to the interface along any field there.", "check_against_measurements": {"summary": "The barriers were compared with published measurements on 249 pairs, whatever face was measured and with a pair's two barriers related by its measured gap, and were 0.45 eV off for electrons and 0.53 for holes (root mean square), with the largest misses on wide gaps. Their differences between two substrates under one metal beat predicting none, though for electrons only narrowly without the gaps of over 5 eV, but those between two metals on one substrate didn't: they were 0.44 eV off against 0.38, though 70% of those measured at 0.2 eV or more had the right sign. The works were compared with those of 62 pairs, mostly from liquid drops on ceramics or glass and then raised by 28% (the median by which the solid metals' calculated surface energies exceed their liquids' measured surface tensions), and were 0.76 J/m² too high on average, most of all on nitrides, SiC and diamond, and their differences were worse than predicting none (1.04 against 0.54 J/m²). The dipole is unchecked. Where two metals' barriers were calculated to differ by 0.65 eV or more, the measured difference was typically a third of that, so a ranking of metals is the calculation's, and may not hold in real contacts. The 25 electron barriers that were calculated at 0.6 eV or less, with 1.5 eV or more for holes, were 0.5 eV too low on average. About a fifth of the library was added after this comparison: most of its magnets, ordered alloys and semimetals, every crystal of over 24 atoms, and those with Pr, Nd or a noble gas. Eleven electron barriers with those metals, seven of them Cr's, were then 0.77 eV off, or 0.43 without Cr on BN, which was 2.2 eV too low. Three more were stopped unfinished.", "properties": {"electron barrier": {"bar": "missed, with an error in a change of substrate of 0.63 eV, against a bar of 0.40 and 1.31 for predicting no change", "least_change_taken_as_resolved": "0.65 eV"}, "hole barrier": {"bar": "missed, with an error in a change of substrate of 0.80 eV, against a bar of 0.40 and 1.71 for predicting no change", "least_change_taken_as_resolved": "0.8 eV"}}, "failed": {"a barrier's change between two metals on one substrate": "an error of 0.44 eV, against a bar of 0.40 and 0.38 for predicting no change", "work of separation": "an error in a change of 1.04 J/m², against a bar of 0.45 and 0.54 for predicting no change"}}, "known_limit": "Against measurements of liquid metals on crystals with a gap, this method's works of separation did worse than predicting no change. They are those of ideal, clean faces, and can be many times the measured ones, above all on diamond, SiC and nitrides. Our DFT code often warns that a k-mesh, which is shifted off Γ, lacks the crystal's symmetry. For 107 bulk crystals with that warning, the HSE06 gaps were within 0.1 eV of VASP's. Its effect on the slabs is untested.", "warnings": ["Nothing tests how far the two crystals would react in time, or whether this interface could be grown. Other faces, endings or oxygen contents can give very different values."], "caution": "Some of these results are doubtful; see the notes after them.", "substrate": {"formula": "TeO3", "space_group": "R-3c", "lattice_lengths_A": [4.883, 4.883, 13.041], "face": "(10-11)", "cells_in_the_ending": 2, "outer_planes_before_relaxing": "O, O₂ at 0.6 Å, Te₂ at 1.0 Å, O₂ at 1.4 Å", "on_the_relaxed_bare_face": "each element's outermost atom lies at a depth of 0.0 Å for O and 1.0 Å for Te", "hse06_gap_eV": 3.15, "r2scan_rvv10_gap_without_spin_orbit_coupling_eV": 2.13, "spin_orbit_coupling_included": true, "bare_ionisation_energy_eV": 8.89, "bare_electron_affinity_eV": 5.75}, "film": {"formula": "Pd5B2", "space_group": "C2/c", "lattice_lengths_A": [12.818, 4.963, 5.477], "face": "(201)", "cells_in_the_ending": 1, "outer_planes_before_relaxing": "Pd, Pd₃B at 0.5 Å, B at 0.8 Å, Pd at 1.1 Å", "on_the_relaxed_bare_face": "each element's outermost atom lies at a depth of 0.0 Å for Pd and 0.5 Å for B", "note": "The lattice lengths are the unstrained crystal's, and the bare levels the strained film's.", "bare_work_function_eV": 4.87}, "fit": "2 cells of Pd₅B₂(201) on 4 of TeO₃(10-11), with [010] along [1-210], in 89.3 Å² and 228 atoms; the film is strained by +2.3% and −1.6% in the plane and +0.0% along its normal", "values": {"electron_barrier_eV": -0.22, "hole_barrier_eV": 3.36, "work_of_separation_J_per_m2": 3.63, "shortest_distance_across_A": 1.27, "interface_dipole_eV": -0.66}, "standard_errors": {"electron_barrier_eV": 0.22, "hole_barrier_eV": 0.22, "interface_dipole_eV": 0.22}, "definitions": {"electron_barrier_eV": "The substrate's conduction edge less the Fermi level.", "hole_barrier_eV": "The Fermi level less the substrate's valence edge.", "work_of_separation_J_per_m2": "The energy to part the interface into two relaxed slabs, with the film still strained.", "shortest_distance_across_A": "The shortest distance between an atom of the substrate and one of the film.", "interface_dipole_eV": "How far joining raises the film's levels against the substrate's, from where a common vacuum level puts them.", "standard_errors": "Rough allowances for tied endings, a field in a slab, charge in r²SCAN's bands or a semimetal's gap on the k-mesh. They aren't statistical, and leave out the method's own error."}, "search": ["the learned potential PET-MAD, with D3's dispersion, relaxed 96 placings of 3 pairs of endings, and has a work of separation of 3.73 J/m² for this one", "TeO₃(10-11) is made neutral by a partly filled outer plane, and ends, before relaxing and in 2 cells of its face, in O, O₂ at 0.6 Å, Te₂ at 1.0 Å, O₂ at 1.4 Å", "Pd₅B₂ ends, before relaxing and in one cell of its face, in Pd, Pd₃B at 0.5 Å, B at 0.8 Å, Pd at 1.1 Å"], "other_endings": ["in the same DFT with Pd₅B₂ ending in Pd₃B, B at 0.4 Å, Pd at 0.8 Å, Pd at 1.6 Å, which ranks 0.55 J/m² behind: electron barrier 0.27 eV, hole barrier 2.87 eV, dipole −1.22 eV and work of separation 3.17 J/m², with a bare work function of 4.80 eV for Pd₅B₂ and B–O nearest across (its joined cell's furthest atom, of O, moved 1.51 Å; less sure, for a field in a slab, states deep in a bare slab's gap, a rearranged joined cell, a rearranged bare slab and the start of a reaction or of mixing)", "in the same DFT with Pd₅B₂ ending in Pd, Pd at 0.9 Å, Pd₃B at 1.4 Å, B at 1.6 Å, which ranks 1.11 J/m² behind: electron barrier −0.14 eV, hole barrier 3.29 eV, dipole −0.93 eV and work of separation 2.62 J/m², with a bare work function of 4.68 eV for Pd₅B₂ and B–O nearest across (its joined cell's furthest atom, of O, moved 1.94 Å; less sure, for charge in r²SCAN's own bands, a negative barrier, states deep in a bare slab's gap, a rearranged joined cell, a rearranged bare slab and the start of a reaction or of mixing)"], "bonding": "shortest distance across 1.27 Å (B–O, the film's atom first); contacts within 1.17 times their covalent radii and 0.7 Å of both atoms' shortest: B–O 5.6 per nm² at 1.27–1.40 Å, Pd–O 4.5 per nm² at 2.23–2.40 Å, Pd–Te 3.4 per nm² at 2.84–2.93 Å", "structure": {"cell_A": [[4.883, 0.0, 0.0], [0.0, 18.279, 0.0], [0.0, 0.0, 44.8]], "symbols": "O O O Te Te O O O O O O Te Te O O O O O O Te Te O O O O O O Te Te O O O O O O Te Te O O O O O O Te Te O O O O O O Te Te O O O O O O Te Te O O O O O O Te Te O O O O O O Te Te O O O O O O Te Te O O O O O O Te Te O O O O O O Te Te O O O O O O Te Te O O O O O O Te Te O O O O O O Te Te O O O O O O Te Te O O O O O O Te Te O O O Pd B Pd Pd Pd B Pd Pd B Pd Pd Pd B Pd Pd B Pd Pd Pd B Pd Pd B Pd Pd Pd B Pd Pd B Pd Pd Pd B Pd Pd B Pd Pd Pd B Pd Pd B Pd Pd Pd B Pd Pd B Pd Pd Pd B Pd Pd B Pd Pd Pd B Pd Pd B Pd Pd Pd B Pd Pd B Pd Pd Pd B Pd Pd B Pd Pd Pd B Pd", "substrate_atoms": 144, "positions_from_the_learned_potential_A": [[0.32, 8.35, 7.23], [1.04, 1.89, 7.32], [4.72, 7.19, 7.59], [0.06, 0.93, 8.48], [2.39, 5.6, 8.51], [3.23, 9.19, 8.88], [0.84, 4.58, 8.83], [4.15, 2.49, 9.38], [1.75, 7.11, 9.43], [0.88, 0.4, 10.13], [3.33, 4.99, 10.03], [0.01, 3.9, 10.49], [2.48, 8.54, 10.55], [1.59, 2.91, 10.89], [4.04, 7.5, 10.9], [3.23, 0.86, 11.51], [0.74, 5.4, 11.45], [4.04, 3.31, 12.09], [1.6, 7.87, 12.11], [2.45, 2.3, 12.54], [0.01, 6.85, 12.53], [0.88, 1.29, 12.93], [3.32, 5.85, 12.93], [1.76, 3.76, 13.54], [4.2, 8.33, 13.54], [3.32, 1.66, 14.11], [0.88, 6.23, 14.11], [2.44, 5.23, 14.55], [4.88, 0.66, 14.55], [4.01, 4.23, 14.99], [1.56, 8.8, 14.99], [0.69, 2.13, 15.55], [3.13, 6.69, 15.55], [1.56, 4.59, 16.12], [4.01, 0.02, 16.12], [4.88, 3.59, 16.56], [2.44, 8.16, 16.56], [3.32, 2.59, 17.0], [0.88, 7.16, 17.0], [4.2, 5.06, 17.56], [1.76, 0.49, 17.56], [0.88, 2.96, 18.13], [3.32, 7.53, 18.13], [4.88, 6.53, 18.57], [2.44, 1.96, 18.57], [1.56, 5.53, 19.01], [4.01, 0.96, 19.01], [3.13, 3.43, 19.58], [0.69, 8.0, 19.58], [4.02, 5.91, 20.2], [1.58, 1.35, 20.2], [2.44, 4.9, 20.57], [0.01, 0.33, 20.57], [0.85, 3.88, 21.01], [3.27, 8.45, 21.0], [1.67, 6.31, 21.65], [4.12, 1.76, 21.64], [3.26, 4.25, 22.22], [0.79, 8.8, 22.22], [2.4, 7.82, 22.57], [4.85, 3.25, 22.57], [3.97, 6.72, 23.04], [1.53, 2.18, 23.03], [0.74, 4.62, 23.73], [3.27, 0.1, 23.67], [1.56, 7.17, 24.26], [3.99, 2.69, 24.25], [4.87, 6.16, 24.61], [2.48, 1.59, 24.56], [2.92, 5.34, 26.29], [1.29, 18.06, 26.4], [0.83, 2.79, 26.31], [0.32, 17.49, 7.23], [1.04, 11.02, 7.32], [4.72, 16.33, 7.59], [0.06, 10.07, 8.48], [2.39, 14.74, 8.51], [3.23, 0.05, 8.88], [0.84, 13.72, 8.83], [4.15, 11.63, 9.38], [1.75, 16.25, 9.43], [0.88, 9.54, 10.13], [3.33, 14.13, 10.03], [0.01, 13.04, 10.49], [2.48, 17.68, 10.55], [1.59, 12.05, 10.89], [4.04, 16.64, 10.9], [3.23, 10.0, 11.51], [0.74, 14.54, 11.45], [4.04, 12.45, 12.09], [1.6, 17.01, 12.11], [2.45, 11.44, 12.54], [0.01, 15.99, 12.53], [0.88, 10.43, 12.93], [3.32, 14.99, 12.93], [1.76, 12.9, 13.54], [4.2, 17.47, 13.54], [3.32, 10.8, 14.11], [0.88, 15.37, 14.11], [2.44, 14.37, 14.55], [4.88, 9.8, 14.55], [4.01, 13.37, 14.99], [1.56, 17.94, 14.99], [0.69, 11.26, 15.55], [3.13, 15.83, 15.55], [1.56, 13.73, 16.12], [4.01, 9.16, 16.12], [4.88, 12.73, 16.56], [2.44, 17.3, 16.56], [3.32, 11.73, 17.0], [0.88, 16.3, 17.0], [4.2, 14.2, 17.56], [1.76, 9.63, 17.56], [0.88, 12.1, 18.13], [3.32, 16.67, 18.13], [4.88, 15.67, 18.57], [2.44, 11.1, 18.57], [1.56, 14.67, 19.01], [4.01, 10.1, 19.01], [3.13, 12.57, 19.58], [0.69, 17.14, 19.58], [4.02, 15.03, 20.19], [1.56, 10.48, 20.21], [2.43, 14.02, 20.59], [4.86, 9.48, 20.6], [0.88, 12.98, 21.14], [3.3, 17.6, 20.98], [1.7, 15.48, 21.62], [4.12, 10.92, 21.72], [3.28, 13.43, 22.25], [0.88, 17.99, 22.21], [2.46, 16.95, 22.55], [4.84, 12.42, 22.72], [4.06, 15.94, 23.01], [1.35, 11.28, 23.38], [0.75, 13.88, 23.79], [3.04, 9.17, 23.71], [1.68, 16.41, 24.2], [3.76, 12.08, 24.4], [0.03, 15.44, 24.65], [2.06, 10.39, 24.98], [3.27, 14.26, 25.36], [0.36, 9.72, 25.54], [2.02, 12.35, 25.95], [2.06, 4.44, 37.57], [2.58, 9.6, 37.02], [4.48, 6.02, 37.25], [3.72, 2.08, 37.15], [2.07, 7.53, 37.18], [0.23, 4.06, 36.85], [4.5, 8.97, 36.79], [1.16, 2.34, 35.9], [0.53, 7.31, 35.76], [3.72, 4.11, 35.29], [1.81, 9.28, 35.13], [1.29, 5.44, 35.18], [3.06, 2.09, 35.06], [3.6, 7.05, 34.7], [1.95, 0.58, 33.82], [2.52, 5.55, 33.47], [4.31, 2.15, 33.33], [1.17, 7.34, 33.27], [1.87, 3.47, 33.28], [2.52, 9.24, 33.03], [4.43, 5.05, 32.75], [3.53, 7.71, 31.92], [0.52, 3.48, 31.62], [1.2, 9.36, 31.44], [1.86, 5.4, 31.39], [1.2, 1.51, 31.28], [0.58, 7.33, 31.15], [3.54, 3.1, 30.69], [4.42, 5.83, 29.91], [2.67, 1.36, 29.71], [1.94, 7.37, 29.53], [1.14, 3.56, 29.44], [4.39, 8.69, 29.41], [2.45, 5.28, 29.32], [4.61, 1.08, 28.9], [3.53, 4.09, 27.88], [2.97, 8.85, 27.86], [1.19, 5.56, 27.54], [2.21, 1.69, 27.77], [3.66, 6.99, 27.36], [0.6, 3.57, 27.28], [1.22, 8.35, 27.03], [4.51, 13.58, 37.57], [0.14, 0.46, 37.02], [2.04, 15.16, 37.25], [1.28, 11.22, 37.15], [4.51, 16.67, 37.18], [2.67, 13.2, 36.85], [2.06, 18.11, 36.79], [3.6, 11.48, 35.9], [2.98, 16.45, 35.76], [1.28, 13.25, 35.29], [4.26, 0.14, 35.13], [3.73, 14.58, 35.18], [0.62, 11.23, 35.06], [1.16, 16.19, 34.7], [4.39, 9.72, 33.82], [0.08, 14.69, 33.47], [1.86, 11.29, 33.33], [3.61, 16.48, 33.27], [4.32, 12.61, 33.28], [0.08, 0.1, 33.03], [1.98, 14.19, 32.75], [1.08, 16.83, 31.9], [3.05, 12.69, 31.52], [3.61, 0.14, 31.39], [4.34, 14.5, 31.36], [3.68, 10.66, 31.3], [3.0, 16.35, 31.14], [1.12, 12.24, 30.79], [1.94, 14.85, 29.95], [4.84, 10.82, 29.4], [4.3, 16.41, 29.49], [3.64, 12.6, 29.39], [1.87, 17.69, 29.37], [0.09, 14.4, 28.92], [1.98, 10.35, 28.96], [1.13, 12.92, 27.94], [0.54, 17.88, 27.46], [3.47, 14.54, 27.53], [4.27, 10.52, 27.42], [1.03, 15.71, 27.4], [3.02, 12.95, 25.2], [3.44, 17.46, 27.08]], "relaxed_positions_A": [[0.32, 8.35, 7.23], [1.04, 1.89, 7.32], [4.72, 7.19, 7.59], [0.06, 0.93, 8.48], [2.39, 5.6, 8.51], [3.23, 9.19, 8.88], [0.84, 4.58, 8.83], [4.15, 2.49, 9.38], [1.75, 7.11, 9.43], [0.88, 0.4, 10.13], [3.33, 4.99, 10.03], [0.01, 3.9, 10.49], [2.48, 8.54, 10.55], [1.59, 2.91, 10.89], [4.04, 7.5, 10.9], [3.23, 0.86, 11.51], [0.74, 5.4, 11.45], [4.04, 3.31, 12.09], [1.6, 7.87, 12.11], [2.45, 2.3, 12.54], [0.01, 6.85, 12.53], [0.88, 1.29, 12.93], [3.32, 5.85, 12.93], [1.76, 3.76, 13.54], [4.2, 8.33, 13.54], [3.32, 1.66, 14.11], [0.88, 6.23, 14.11], [2.44, 5.23, 14.55], [4.88, 0.66, 14.55], [4.01, 4.23, 14.99], [1.56, 8.8, 14.99], [0.69, 2.13, 15.55], [3.13, 6.69, 15.55], [1.56, 4.59, 16.12], [4.01, 0.02, 16.12], [4.88, 3.59, 16.56], [2.44, 8.16, 16.56], [3.32, 2.59, 17.0], [0.88, 7.16, 17.0], [4.2, 5.06, 17.56], [1.76, 0.49, 17.56], [0.88, 2.96, 18.13], [3.32, 7.53, 18.13], [4.88, 6.53, 18.57], [2.44, 1.96, 18.57], [1.56, 5.53, 19.01], [4.01, 0.96, 19.01], [3.13, 3.43, 19.58], [0.69, 8.0, 19.58], [4.02, 5.89, 20.16], [1.58, 1.34, 20.16], [2.45, 4.91, 20.58], [0.02, 0.34, 20.58], [0.88, 3.89, 21.0], [3.31, 8.43, 21.06], [1.73, 6.32, 21.62], [4.18, 1.79, 21.61], [3.3, 4.25, 22.18], [0.85, 8.8, 22.18], [2.43, 7.79, 22.67], [4.89, 3.29, 22.57], [3.96, 6.72, 23.2], [1.55, 2.2, 22.99], [0.72, 4.63, 23.72], [3.21, 0.11, 23.67], [1.51, 7.22, 24.22], [4.03, 2.63, 24.17], [4.8, 6.06, 24.8], [2.48, 1.64, 24.54], [3.3, 5.14, 25.6], [1.41, 18.13, 26.31], [0.77, 2.78, 26.26], [0.32, 17.49, 7.23], [1.04, 11.02, 7.32], [4.72, 16.33, 7.59], [0.06, 10.07, 8.48], [2.39, 14.74, 8.51], [3.23, 0.05, 8.88], [0.84, 13.72, 8.83], [4.15, 11.63, 9.38], [1.75, 16.25, 9.43], [0.88, 9.54, 10.13], [3.33, 14.13, 10.03], [0.01, 13.04, 10.49], [2.48, 17.68, 10.55], [1.59, 12.05, 10.89], [4.04, 16.64, 10.9], [3.23, 10.0, 11.51], [0.74, 14.54, 11.45], [4.04, 12.45, 12.09], [1.6, 17.01, 12.11], [2.45, 11.44, 12.54], [0.01, 15.99, 12.53], [0.88, 10.43, 12.93], [3.32, 14.99, 12.93], [1.76, 12.9, 13.54], [4.2, 17.47, 13.54], [3.32, 10.8, 14.11], [0.88, 15.37, 14.11], [2.44, 14.37, 14.55], [4.88, 9.8, 14.55], [4.01, 13.37, 14.99], [1.56, 17.94, 14.99], [0.69, 11.26, 15.55], [3.13, 15.83, 15.55], [1.56, 13.73, 16.12], [4.01, 9.16, 16.12], [4.88, 12.73, 16.56], [2.44, 17.3, 16.56], [3.32, 11.73, 17.0], [0.88, 16.3, 17.0], [4.2, 14.2, 17.56], [1.76, 9.63, 17.56], [0.88, 12.1, 18.13], [3.32, 16.67, 18.13], [4.88, 15.67, 18.57], [2.44, 11.1, 18.57], [1.56, 14.67, 19.01], [4.01, 10.1, 19.01], [3.13, 12.57, 19.58], [0.69, 17.14, 19.58], [4.01, 15.03, 20.16], [1.55, 10.48, 20.16], [2.44, 14.02, 20.59], [4.86, 9.46, 20.63], [0.9, 13.01, 21.13], [3.33, 17.62, 21.01], [1.75, 15.5, 21.59], [4.15, 10.95, 21.69], [3.32, 13.44, 22.2], [0.91, 17.99, 22.17], [2.48, 16.96, 22.57], [4.86, 12.42, 22.71], [4.06, 15.98, 23.02], [1.37, 11.32, 23.34], [0.74, 13.91, 23.73], [3.03, 9.26, 23.67], [1.65, 16.4, 24.16], [3.76, 12.09, 24.32], [0.02, 15.42, 24.66], [2.04, 10.41, 24.97], [3.28, 14.29, 25.26], [0.31, 9.84, 25.48], [2.0, 12.4, 25.85], [2.05, 4.41, 37.49], [2.57, 9.57, 36.94], [4.47, 5.99, 37.17], [3.71, 2.06, 37.07], [2.06, 7.5, 37.1], [0.22, 4.03, 36.77], [4.49, 8.94, 36.71], [1.15, 2.31, 35.82], [0.52, 7.28, 35.68], [3.71, 4.08, 35.21], [1.8, 9.25, 35.05], [1.28, 5.42, 35.1], [3.05, 2.06, 34.98], [3.59, 7.02, 34.62], [1.94, 0.55, 33.74], [2.51, 5.52, 33.39], [4.29, 2.12, 33.25], [1.16, 7.31, 33.19], [1.86, 3.44, 33.21], [2.51, 9.22, 32.95], [4.42, 5.03, 32.68], [3.52, 7.69, 31.83], [0.52, 3.48, 31.55], [1.14, 9.33, 31.38], [1.86, 5.38, 31.29], [1.18, 1.5, 31.18], [0.57, 7.28, 31.07], [3.53, 3.06, 30.61], [4.38, 5.78, 29.88], [2.69, 1.32, 29.65], [1.93, 7.37, 29.45], [1.11, 3.58, 29.32], [4.36, 8.65, 29.3], [2.43, 5.32, 29.15], [4.62, 1.0, 28.83], [3.44, 4.16, 27.7], [2.93, 8.8, 27.76], [1.04, 5.63, 27.48], [2.22, 1.69, 27.73], [3.5, 6.94, 27.16], [0.63, 3.6, 27.22], [1.13, 8.36, 26.93], [4.5, 13.55, 37.49], [0.13, 0.43, 36.94], [2.03, 15.13, 37.17], [1.27, 11.2, 37.07], [4.5, 16.64, 37.1], [2.66, 13.17, 36.77], [2.05, 18.08, 36.71], [3.59, 11.45, 35.82], [2.97, 16.42, 35.68], [1.27, 13.22, 35.21], [4.24, 0.11, 35.05], [3.72, 14.56, 35.1], [0.61, 11.2, 34.98], [1.15, 16.16, 34.62], [4.38, 9.69, 33.74], [0.06, 14.66, 33.39], [1.85, 11.26, 33.25], [3.6, 16.45, 33.19], [4.31, 12.58, 33.21], [0.07, 0.08, 32.95], [1.97, 14.17, 32.68], [1.08, 16.81, 31.83], [3.01, 12.65, 31.48], [3.57, 0.14, 31.34], [4.32, 14.47, 31.28], [3.62, 10.62, 31.21], [3.0, 16.33, 31.08], [1.08, 12.21, 30.71], [1.93, 14.83, 29.89], [4.79, 10.78, 29.39], [4.32, 16.42, 29.46], [3.59, 12.57, 29.33], [1.89, 17.66, 29.28], [0.04, 14.4, 28.91], [1.93, 10.29, 28.89], [1.09, 12.93, 27.89], [0.58, 17.89, 27.29], [3.44, 14.55, 27.51], [4.21, 10.54, 27.38], [1.0, 15.71, 27.34], [3.01, 12.97, 25.11], [3.49, 17.41, 26.97]], "largest_force_eV_per_A": 0.041}, "notes_on_the_results": {"warnings": ["Alone, the slab of TeO₃ carries a field, by which its bare levels were moved 0.35 eV.", "Alone, the slab of TeO₃ has states deep in its gap, as a face that isn't fully reconstructed does. Its bare levels, the dipole and the work may therefore be far from a real surface's, and so may the line-up where the crystals hardly bond.", "The Fermi level has reached r²SCAN's own conduction band, whose carriers hold it back, so the barriers are less sure. The edges are read just behind the relaxed atoms.", "A negative barrier's size isn't reliable, since the edges were corrected after the charge had settled, and the k-mesh misses the band's extremum. It means that there is little or no barrier, and that the other is about the gap.", "The joined cell has rearranged, moving an atom of O in TeO₃ by 1.6 Å and an atom of B in Pd₅B₂ by 2.1 Å, and another search could end elsewhere.", "The crystals have begun to react or mix, and the values include that. These atoms have lost at least half of their shortest bonds to their own crystal, and are bonded to the other: 2 O of TeO₃ (from Te to B), 2 Pd of Pd₅B₂ (from B to O) and 1 B of Pd₅B₂ (from Pd to O).", "Alone, the slab of TeO₃ has rearranged, moving an atom of O by 2.3 Å. Its bare levels are that slab's, and the work is measured against it."]}, "run_times": ["structure search with the learned potential PET-MAD and D3 (228 atoms): 804 s on 16 vCPUs (Intel Xeon).", "r²SCAN+rVV10 potentials and edges of a bulk crystal in our DFT code (8 atoms): 7 s on 16 vCPUs (Intel Xeon).", "HSE06 band edges of a bulk crystal in our DFT code (8 atoms): 11 s on 16 vCPUs (AMD EPYC).", "r²SCAN+rVV10 relaxation of a slab in our DFT code, 8 runs (84 to 228 atoms): 148 to 4,685 s each on 16 vCPUs (Intel Xeon).", "r²SCAN+rVV10 single point of a slab in our DFT code, 3 runs (228 atoms): 291 to 427 s each on 60 vCPUs (Intel Xeon).", "r²SCAN+rVV10 single point of a slab in our DFT code, 4 runs (84 to 144 atoms): 80 to 225 s each on 16 vCPUs (Intel Xeon)."]}